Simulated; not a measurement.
{"material": "Pnma SnS(100) on P2₁/c Ba₃As₁₄(010)", "family": "junctions of semiconductors and insulators", "design": {"substrate": "Ba3As14", "film": "SnS", "fit": 1}, "method": "One abrupt interface between two stoichiometric slabs in vacuum, at 0 K, with the film strained to the substrate. Indices are on the axes of each space group's standard setting. Each crystal was relaxed beforehand in r²SCAN+rVV10 in VASP. The learned potential PET-MAD ranked its faces and endings, and with D3 chose the arrangement, and but for magnetic metals and some other magnets set the film's thinning and inner displacements and each slab's far face, which DFT holds as they are. r²SCAN+rVV10 in our DFT code (PAW, 480 eV, dipole correction) relaxed up to 6 Å on each side of the interface, and the same atoms of each slab alone, for up to three pairs of endings. The values are those of the pair with the highest work of separation less the cost of its two cuts, which is the potential's less what the bare slabs gain in DFT. Band edges are those of the unstrained bulk crystals in HSE06, plus any spin–orbit shift, lined up by the atoms' potentials in each slab's middle, and followed to the interface along any field there. The spin–orbit shifts of Ba₃As₁₄ and SnS are from r²SCAN in VASP.", "check_against_measurements": {"summary": "The valence offsets were compared with published measurements on 103 pairs, whatever face was measured, and the conduction offsets on 40, many of them derived from measured gaps. They were 0.91 and 0.93 eV off (root mean square). Half of the valence offsets were within 0.38 eV, but 19 missed by over 1 eV, and the worst by 3.9 eV. Sorted afterwards, those with a face that is said to be made neutral by a partly filled plane, or with a warning of a field, did no better than predicting no change, and those with a gap of over 6 eV were about 1.2 eV off. The work and the dipole are unchecked. About a fifth of the library was added after this comparison: most of its magnets, ordered alloys and semimetals, every crystal of over 24 atoms, and those with Pr, Nd or a noble gas.", "properties": {"valence offset": {"bar": "missed, with a mean error in a change of 0.92 eV, against a bar of 0.35 and 1.76 for predicting no change", "least_change_taken_as_resolved": "0.95 eV"}, "conduction offset": {"bar": "missed, with a mean error in a change of 0.70 eV, against a bar of 0.35 and 1.42 for predicting no change", "least_change_taken_as_resolved": "0.95 eV"}}}, "warnings": ["Only those faces of Ba₃As₁₄ that have small cells were tried, so it may have one of lower energy.", "Nothing tests how far the two crystals would react in time, or whether this interface could be grown. Other faces, endings or oxygen contents can give very different values."], "caution": "Some of these results are doubtful; see the notes after them.", "substrate": {"formula": "Ba3As14", "space_group": "P2_1/c", "lattice_lengths_A": [6.878, 13.681, 12.175], "face": "(010)", "cells_in_the_ending": 1, "outer_planes_before_relaxing": "As, As at 0.8 Å, As at 1.3 Å, BaAs at 1.8 Å (the cut goes through a plane of As₂, and leaves it partly filled, with As)", "on_the_relaxed_bare_face": "each element's outermost atom lies at a depth of 0.0 Å for As and 2.1 Å for Ba", "hse06_gap_eV": 1.72, "r2scan_rvv10_gap_without_spin_orbit_coupling_eV": 1.4, "spin_orbit_coupling_included": true, "bare_ionisation_energy_eV": 5.5, "bare_electron_affinity_eV": 3.79}, "film": {"formula": "SnS", "space_group": "Pnma", "lattice_lengths_A": [11.164, 3.962, 4.426], "face": "(100)", "cells_in_the_ending": 1, "outer_planes_before_relaxing": "Sn, S at 0.3 Å, S at 2.6 Å, Sn at 2.9 Å", "on_the_relaxed_bare_face": "each element's outermost atom lies at a depth of 0.0 Å for Sn and 0.4 Å for S", "note": "The lattice lengths are the unstrained crystal's, and the bare levels the strained film's.", "hse06_gap_eV": 1.13, "r2scan_rvv10_gap_without_spin_orbit_coupling_eV": 1.05, "spin_orbit_coupling_included": true, "bare_ionisation_energy_eV": 4.69, "bare_electron_affinity_eV": 3.56}, "fit": "8 cells of SnS(100) on 2 of Ba₃As₁₄(010), with [011] along [001], in 138.5 Å² and 264 atoms; the film is strained by +2.8% and −3.9% in the plane and +0.6% along its normal", "values": {"valence_offset_eV": 0.76, "conduction_offset_eV": 0.17, "work_of_separation_J_per_m2": 0.26, "shortest_distance_across_A": 3.05, "interface_dipole_eV": -0.05, "alignment": "staggered (type II), with the lower conduction edge in Ba₃As₁₄ and the higher valence edge in SnS"}, "standard_errors": {}, "definitions": {"valence_offset_eV": "The film's valence edge less the substrate's.", "conduction_offset_eV": "The film's conduction edge less the substrate's.", "work_of_separation_J_per_m2": "The energy to part the interface into two relaxed slabs, with the film still strained.", "shortest_distance_across_A": "The shortest distance between an atom of the substrate and one of the film.", "interface_dipole_eV": "How far joining raises the film's levels against the substrate's, from where a common vacuum level puts them."}, "search": ["the learned potential PET-MAD, with D3's dispersion, relaxed 32 placings, and has a work of separation of 0.27 J/m² for this one", "Ba₃As₁₄ ends, before relaxing and in one cell of its face, in As, As at 0.8 Å, As at 1.3 Å, BaAs at 1.8 Å (the cut goes through a plane of As₂, and leaves it partly filled, with As)", "SnS ends, before relaxing and in one cell of its face, in Sn, S at 0.3 Å, S at 2.6 Å, Sn at 2.9 Å"], "other_endings": [], "bonding": "shortest distance across 3.05 Å (Sn–As, the film's atom first); contacts within 1.17 times their covalent radii and 0.7 Å of both atoms' shortest: Sn–Ba 0.7 per nm² at 4.04 Å", "structure": {"cell_A": [[6.846, 10.067, 0.0], [-6.91, 10.067, 0.0], [0.0, 0.0, 64.0]], "symbols": "As As As Ba As As As As Ba As As As As Ba As As As As As As Ba As As As As Ba As As As As Ba As As As As As As Ba As As As As Ba As As As As Ba As As As As As As Ba As As As As Ba As As As As Ba As As As As As As Ba As As As As Ba As As As As Ba As As As As As As Ba As As As As Ba As As As As Ba As As As As As As Ba As As As As Ba As As As As Ba As As As As As As Ba As As As As Ba As As As As Ba As As As Sn S S Sn Sn S S Sn Sn S S Sn Sn S S Sn Sn S S Sn Sn S S Sn Sn S S Sn Sn S S Sn Sn S S Sn Sn S S Sn Sn S S Sn Sn S S Sn Sn S S Sn Sn S S Sn Sn S S Sn Sn S S Sn Sn S S Sn Sn S S Sn Sn S S Sn Sn S S Sn Sn S S Sn Sn S S Sn Sn S S Sn Sn S S Sn Sn S S Sn Sn S S Sn Sn S S Sn Sn S S Sn Sn S S Sn Sn S S Sn Sn S S Sn Sn S S Sn", "substrate_atoms": 136, "positions_from_the_learned_potential_A": [[1.08, 8.62, 6.97], [2.75, 7.13, 7.92], [1.45, 5.11, 8.35], [-5.12, 10.94, 9.13], [-0.65, 18.46, 8.59], [-0.39, 16.18, 9.51], [2.9, 8.13, 10.16], [-0.83, 11.96, 10.86], [-3.44, 15.11, 10.99], [0.6, 8.01, 10.82], [-3.05, 11.84, 11.71], [0.4, 3.76, 11.99], [0.67, 1.39, 12.84], [4.74, 8.78, 13.02], [-1.23, 14.84, 13.44], [-2.63, 12.88, 13.88], [2.55, 6.35, 13.92], [-0.91, 11.39, 14.69], [0.82, 7.85, 14.74], [2.22, 9.81, 15.18], [1.32, 3.75, 15.59], [4.09, 6.43, 15.77], [3.8, 8.79, 16.65], [0.43, 6.8, 16.91], [-2.73, 13.23, 17.68], [0.0, 0.0, 17.73], [2.67, 6.9, 17.78], [-0.49, 13.33, 18.55], [-3.86, 11.34, 18.81], [-4.16, 13.71, 19.68], [-1.38, 16.39, 19.86], [-2.29, 10.33, 20.28], [-0.89, 12.29, 20.72], [0.84, 8.75, 20.76], [-2.61, 13.78, 21.53], [2.57, 7.25, 21.58], [1.17, 5.29, 22.02], [-4.81, 11.35, 22.43], [-0.73, 18.74, 22.62], [-0.44, 16.38, 23.49], [2.96, 8.3, 23.75], [-0.79, 11.94, 24.52], [3.42, 5.03, 24.57], [0.73, 8.2, 24.62], [-3.03, 11.83, 25.39], [0.37, 3.76, 25.65], [0.67, 1.39, 26.52], [4.74, 8.78, 26.71], [-1.23, 14.84, 27.12], [-2.63, 12.88, 27.56], [2.55, 6.35, 27.6], [-0.91, 11.39, 28.37], [0.82, 7.85, 28.42], [2.22, 9.81, 28.86], [1.26, 3.79, 29.25], [4.11, 6.42, 29.44], [3.85, 8.8, 30.28], [0.47, 6.88, 30.65], [-2.79, 12.89, 31.09], [-0.03, 0.12, 31.26], [2.72, 6.91, 31.44], [-0.69, 13.37, 32.17], [-3.82, 11.02, 32.39], [-4.47, 13.37, 32.85], [-1.54, 16.44, 33.49], [-2.21, 10.3, 34.02], [-1.2, 12.49, 34.4], [-3.14, 13.93, 34.74], [-5.8, 8.62, 6.97], [-4.13, 7.13, 7.92], [1.42, 15.18, 8.35], [1.76, 10.94, 9.13], [-0.61, 8.39, 8.59], [-0.36, 6.11, 9.51], [-3.97, 8.13, 10.16], [-0.8, 1.9, 10.86], [-3.41, 5.04, 10.99], [0.57, 18.08, 10.82], [3.83, 11.84, 11.71], [0.37, 13.83, 11.99], [0.63, 11.46, 12.84], [-2.14, 8.78, 13.02], [-1.2, 4.77, 13.44], [4.25, 12.88, 13.88], [-4.33, 6.35, 13.92], [-0.87, 1.32, 14.69], [0.79, 17.92, 14.74], [-4.66, 9.81, 15.18], [1.29, 13.82, 15.59], [-2.79, 6.43, 15.77], [-3.08, 8.79, 16.65], [0.4, 16.87, 16.91], [4.15, 13.23, 17.68], [-0.03, 10.07, 17.73], [-4.21, 6.9, 17.78], [-0.46, 3.27, 18.55], [3.02, 11.34, 18.81], [2.72, 13.71, 19.68], [-1.35, 6.32, 19.86], [4.59, 10.33, 20.28], [-0.86, 2.22, 20.72], [0.81, 18.82, 20.76], [4.27, 13.78, 21.53], [-4.31, 7.25, 21.58], [1.14, 15.36, 22.02], [2.07, 11.35, 22.43], [-0.7, 8.67, 22.62], [-0.41, 6.31, 23.49], [-3.91, 8.3, 23.75], [-0.76, 1.87, 24.52], [3.39, 15.1, 24.57], [0.69, 18.26, 24.62], [3.85, 11.83, 25.39], [0.34, 13.82, 25.65], [0.64, 11.46, 26.52], [-2.14, 8.78, 26.71], [-1.2, 4.77, 27.12], [4.25, 12.88, 27.56], [-4.33, 6.35, 27.6], [-0.87, 1.32, 28.37], [0.79, 17.92, 28.42], [-4.66, 9.81, 28.86], [1.19, 13.87, 29.22], [-2.78, 6.38, 29.45], [-3.02, 8.76, 30.27], [0.4, 16.93, 30.65], [3.61, 12.82, 31.36], [-0.1, 10.23, 31.32], [-4.19, 6.89, 31.44], [-0.95, 3.26, 31.83], [2.96, 10.96, 32.86], [2.46, 13.3, 33.52], [-1.44, 6.34, 33.33], [4.91, 10.27, 34.07], [-0.76, 2.35, 34.08], [-2.56, 3.77, 34.93], [3.84, 9.79, 57.03], [2.57, 7.49, 56.65], [4.27, 10.0, 54.46], [2.11, 7.27, 54.1], [2.7, 9.43, 51.41], [0.53, 6.69, 51.05], [2.24, 9.21, 48.82], [0.98, 6.91, 48.46], [3.78, 9.73, 45.79], [2.52, 7.44, 45.44], [4.23, 9.95, 43.2], [2.06, 7.21, 42.84], [2.66, 9.39, 40.17], [0.5, 6.65, 39.75], [2.23, 9.14, 37.57], [0.98, 6.86, 37.22], [2.96, 13.56, 57.03], [1.7, 11.27, 56.65], [3.4, 13.78, 54.46], [1.24, 11.04, 54.1], [1.82, 13.2, 51.41], [-0.34, 10.47, 51.05], [1.37, 12.98, 48.82], [0.11, 10.69, 48.46], [2.9, 13.51, 45.79], [1.65, 11.21, 45.44], [3.36, 13.72, 43.2], [1.19, 10.98, 42.84], [1.8, 13.14, 40.21], [-0.36, 10.43, 39.79], [1.36, 12.96, 37.61], [0.08, 10.65, 37.22], [0.41, 4.75, 57.03], [-0.85, 2.46, 56.65], [0.85, 4.97, 54.46], [-1.31, 2.24, 54.1], [-0.73, 4.4, 51.41], [3.95, 11.73, 51.05], [-1.18, 4.17, 48.82], [4.41, 11.94, 48.46], [0.35, 4.7, 45.79], [-0.91, 2.4, 45.44], [0.81, 4.91, 43.2], [-1.36, 2.18, 42.84], [-0.7, 4.3, 40.22], [3.9, 11.66, 39.93], [-1.24, 4.07, 37.75], [4.25, 11.86, 37.19], [-4.75, 7.27, 57.03], [0.83, 15.04, 56.65], [-4.32, 7.48, 54.46], [0.37, 14.82, 54.1], [0.95, 16.98, 51.41], [-1.21, 14.24, 51.05], [0.5, 16.76, 48.82], [-0.76, 14.46, 48.46], [-4.81, 7.22, 45.79], [0.77, 14.99, 45.44], [-4.36, 7.43, 43.2], [0.32, 14.76, 42.84], [0.96, 17.01, 40.14], [-1.25, 14.23, 39.85], [0.5, 16.75, 37.55], [-0.78, 14.44, 37.3], [-0.46, 8.53, 57.03], [-1.72, 6.24, 56.65], [-0.02, 8.74, 54.46], [-2.18, 6.01, 54.1], [-1.6, 8.17, 51.41], [3.08, 15.5, 51.05], [-2.06, 7.95, 48.82], [-3.31, 5.65, 48.46], [-0.52, 8.48, 45.79], [-1.78, 6.18, 45.44], [-0.07, 8.69, 43.2], [-2.23, 5.95, 42.84], [-1.64, 8.13, 40.07], [3.06, 15.48, 39.93], [-2.05, 7.9, 37.47], [-3.39, 5.53, 37.35], [-5.62, 11.05, 57.03], [-0.04, 18.82, 56.65], [-5.19, 11.26, 54.46], [-0.5, 18.6, 54.1], [0.15, 0.62, 51.41], [4.82, 7.95, 51.05], [6.53, 10.46, 48.82], [5.28, 8.17, 48.46], [-5.69, 10.99, 45.79], [-0.1, 18.76, 45.44], [-5.23, 11.2, 43.2], [-0.55, 18.54, 42.84], [0.17, 0.61, 40.09], [4.8, 7.92, 39.77], [6.51, 10.43, 37.53], [5.26, 8.18, 37.21], [-1.33, 12.31, 57.03], [-2.59, 10.01, 56.65], [-0.89, 12.52, 54.46], [-3.05, 9.79, 54.1], [-2.47, 11.95, 51.41], [-4.64, 9.21, 51.05], [-2.93, 11.72, 48.82], [-4.18, 9.43, 48.46], [-1.39, 12.25, 45.79], [-2.65, 9.95, 45.44], [-0.94, 12.46, 43.2], [-3.1, 9.73, 42.84], [-2.52, 11.9, 40.18], [-4.6, 9.2, 39.71], [-2.87, 11.72, 37.63], [-4.12, 9.46, 37.06], [-2.2, 16.08, 57.03], [-3.47, 13.79, 56.65], [-1.77, 16.29, 54.46], [-3.93, 13.56, 54.1], [3.57, 5.65, 51.41], [1.4, 2.92, 51.05], [3.11, 5.43, 48.82], [1.86, 3.13, 48.46], [-2.26, 16.03, 45.79], [-3.52, 13.73, 45.44], [-1.81, 16.24, 43.2], [-3.98, 13.5, 42.84], [3.52, 5.63, 40.19], [1.43, 2.88, 39.82], [3.11, 5.44, 37.64], [1.94, 3.13, 37.05]], "relaxed_positions_A": [[1.08, 8.62, 6.97], [2.75, 7.13, 7.92], [1.45, 5.11, 8.35], [-5.12, 10.94, 9.13], [-0.65, 18.46, 8.59], [-0.39, 16.18, 9.51], [2.9, 8.13, 10.16], [-0.83, 11.96, 10.86], [-3.44, 15.11, 10.99], [0.6, 8.01, 10.82], [-3.05, 11.84, 11.71], [0.4, 3.76, 11.99], [0.67, 1.39, 12.84], [4.74, 8.78, 13.02], [-1.23, 14.84, 13.44], [-2.63, 12.88, 13.88], [2.55, 6.35, 13.92], [-0.91, 11.39, 14.69], [0.82, 7.85, 14.74], [2.22, 9.81, 15.18], [1.32, 3.75, 15.59], [4.09, 6.43, 15.77], [3.8, 8.79, 16.65], [0.43, 6.8, 16.91], [-2.73, 13.23, 17.68], [0.0, 0.0, 17.73], [2.67, 6.9, 17.78], [-0.49, 13.33, 18.55], [-3.86, 11.34, 18.81], [-4.16, 13.71, 19.68], [-1.38, 16.39, 19.86], [-2.29, 10.33, 20.28], [-0.89, 12.29, 20.72], [0.84, 8.75, 20.76], [-2.61, 13.78, 21.53], [2.57, 7.25, 21.58], [1.17, 5.29, 22.02], [-4.81, 11.35, 22.43], [-0.73, 18.74, 22.62], [-0.44, 16.38, 23.49], [2.96, 8.3, 23.75], [-0.79, 11.94, 24.52], [3.42, 5.03, 24.57], [0.73, 8.2, 24.62], [-3.03, 11.83, 25.39], [0.37, 3.76, 25.65], [0.67, 1.39, 26.52], [4.74, 8.78, 26.71], [-1.23, 14.84, 27.12], [-2.63, 12.88, 27.56], [2.55, 6.35, 27.6], [-0.91, 11.39, 28.37], [0.82, 7.85, 28.42], [2.22, 9.81, 28.86], [1.28, 3.79, 29.3], [4.1, 6.41, 29.44], [3.83, 8.79, 30.3], [0.45, 6.89, 30.65], [-2.76, 12.92, 31.08], [-0.03, 0.14, 31.33], [2.71, 6.92, 31.45], [-0.67, 13.43, 32.16], [-3.77, 11.01, 32.38], [-4.46, 13.34, 32.85], [-1.54, 16.46, 33.61], [-2.21, 10.32, 34.03], [-1.17, 12.5, 34.39], [-3.14, 13.9, 34.76], [-5.8, 8.62, 6.97], [-4.13, 7.13, 7.92], [1.42, 15.18, 8.35], [1.76, 10.94, 9.13], [-0.61, 8.39, 8.59], [-0.36, 6.11, 9.51], [-3.97, 8.13, 10.16], [-0.8, 1.9, 10.86], [-3.41, 5.04, 10.99], [0.57, 18.08, 10.82], [3.83, 11.84, 11.71], [0.37, 13.83, 11.99], [0.63, 11.46, 12.84], [-2.14, 8.78, 13.02], [-1.2, 4.77, 13.44], [4.25, 12.88, 13.88], [-4.33, 6.35, 13.92], [-0.87, 1.32, 14.69], [0.79, 17.92, 14.74], [-4.66, 9.81, 15.18], [1.29, 13.82, 15.59], [-2.79, 6.43, 15.77], [-3.08, 8.79, 16.65], [0.4, 16.87, 16.91], [4.15, 13.23, 17.68], [-0.03, 10.07, 17.73], [-4.21, 6.9, 17.78], [-0.46, 3.27, 18.55], [3.02, 11.34, 18.81], [2.72, 13.71, 19.68], [-1.35, 6.32, 19.86], [4.59, 10.33, 20.28], [-0.86, 2.22, 20.72], [0.81, 18.82, 20.76], [4.27, 13.78, 21.53], [-4.31, 7.25, 21.58], [1.14, 15.36, 22.02], [2.07, 11.35, 22.43], [-0.7, 8.67, 22.62], [-0.41, 6.31, 23.49], [-3.91, 8.3, 23.75], [-0.76, 1.87, 24.52], [3.39, 15.1, 24.57], [0.69, 18.26, 24.62], [3.85, 11.83, 25.39], [0.34, 13.82, 25.65], [0.64, 11.46, 26.52], [-2.14, 8.78, 26.71], [-1.2, 4.77, 27.12], [4.25, 12.88, 27.56], [-4.33, 6.35, 27.6], [-0.87, 1.32, 28.37], [0.79, 17.92, 28.42], [-4.66, 9.81, 28.86], [1.22, 13.87, 29.27], [-2.78, 6.37, 29.44], [-3.05, 8.75, 30.29], [0.39, 16.93, 30.65], [3.7, 12.8, 31.32], [-0.1, 10.25, 31.37], [-4.19, 6.9, 31.45], [-0.89, 3.31, 31.89], [3.01, 10.96, 32.84], [2.46, 13.3, 33.43], [-1.42, 6.38, 33.49], [4.91, 10.31, 34.13], [-0.77, 2.41, 34.15], [-2.63, 3.78, 34.94], [3.77, 9.78, 57.05], [2.51, 7.48, 56.67], [4.21, 9.99, 54.48], [2.05, 7.26, 54.12], [2.63, 9.42, 51.43], [0.47, 6.68, 51.07], [2.18, 9.19, 48.83], [0.92, 6.9, 48.47], [3.71, 9.72, 45.81], [2.46, 7.42, 45.46], [4.17, 9.93, 43.21], [2.0, 7.2, 42.86], [2.65, 9.38, 40.19], [0.5, 6.65, 39.71], [2.22, 9.15, 37.57], [1.01, 6.87, 37.19], [2.9, 13.55, 57.05], [1.64, 11.26, 56.67], [3.34, 13.76, 54.48], [1.18, 11.03, 54.12], [1.76, 13.19, 51.43], [-0.4, 10.46, 51.07], [1.3, 12.97, 48.83], [0.05, 10.67, 48.47], [2.84, 13.5, 45.81], [1.58, 11.2, 45.46], [3.29, 13.71, 43.21], [1.13, 10.97, 42.86], [1.8, 13.14, 40.25], [-0.36, 10.43, 39.79], [1.34, 12.96, 37.63], [0.06, 10.66, 37.22], [0.35, 4.74, 57.05], [-0.91, 2.45, 56.67], [0.79, 4.95, 54.48], [-1.37, 2.22, 54.12], [-0.79, 4.38, 51.43], [3.89, 11.71, 51.07], [-1.25, 4.16, 48.83], [4.34, 11.93, 48.47], [0.29, 4.69, 45.81], [-0.97, 2.39, 45.46], [0.74, 4.9, 43.21], [-1.42, 2.16, 42.86], [-0.7, 4.32, 40.23], [3.9, 11.66, 39.96], [-1.26, 4.08, 37.73], [4.23, 11.86, 37.26], [-4.82, 7.26, 57.05], [0.77, 15.03, 56.67], [-4.38, 7.47, 54.48], [0.31, 14.81, 54.12], [0.89, 16.97, 51.43], [-1.28, 14.23, 51.07], [0.43, 16.74, 48.83], [-0.82, 14.45, 48.47], [-4.88, 7.2, 45.81], [0.71, 14.97, 45.46], [-4.42, 7.42, 43.21], [0.26, 14.75, 42.86], [0.97, 17.0, 40.18], [-1.26, 14.23, 39.86], [0.51, 16.75, 37.58], [-0.77, 14.47, 37.33], [-0.52, 8.52, 57.05], [-1.79, 6.22, 56.67], [-0.08, 8.73, 54.48], [-2.25, 6.0, 54.12], [-1.66, 8.16, 51.43], [3.02, 15.49, 51.07], [-2.12, 7.94, 48.83], [-3.37, 5.64, 48.47], [-0.58, 8.46, 45.81], [-1.84, 6.16, 45.46], [-0.13, 8.67, 43.21], [-2.3, 5.94, 42.86], [-1.63, 8.13, 40.08], [3.06, 15.46, 39.93], [-2.04, 7.91, 37.47], [-3.38, 5.56, 37.36], [-5.69, 11.03, 57.05], [-0.11, 18.81, 56.67], [-5.25, 11.25, 54.48], [-0.57, 18.58, 54.12], [0.08, 0.61, 51.43], [4.76, 7.94, 51.07], [6.47, 10.45, 48.83], [5.22, 8.16, 48.47], [-5.75, 10.98, 45.81], [-0.16, 18.75, 45.46], [-5.3, 11.19, 43.21], [-0.62, 18.52, 42.86], [0.15, 0.59, 40.12], [4.79, 7.92, 39.77], [6.48, 10.41, 37.56], [5.26, 8.16, 37.23], [-1.39, 12.29, 57.05], [-2.66, 10.0, 56.67], [-0.96, 12.5, 54.48], [-3.12, 9.77, 54.12], [-2.53, 11.93, 51.43], [-4.7, 9.2, 51.07], [-2.99, 11.71, 48.83], [-4.25, 9.41, 48.47], [-1.45, 12.24, 45.81], [-2.71, 9.94, 45.46], [-1.0, 12.45, 43.21], [-3.17, 9.71, 42.86], [-2.52, 11.9, 40.21], [-4.6, 9.2, 39.72], [-2.88, 11.72, 37.64], [-4.15, 9.46, 37.12], [-2.26, 16.07, 57.05], [-3.53, 13.77, 56.67], [-1.83, 16.28, 54.48], [-3.99, 13.55, 54.12], [3.51, 5.64, 51.43], [1.34, 2.9, 51.07], [3.05, 5.42, 48.83], [1.79, 3.12, 48.47], [-2.33, 16.01, 45.81], [-3.58, 13.71, 45.46], [-1.87, 16.23, 43.21], [-4.04, 13.49, 42.86], [3.52, 5.63, 40.22], [1.41, 2.87, 39.8], [3.11, 5.43, 37.66], [1.92, 3.13, 37.09]], "largest_force_eV_per_A": 0.05}, "notes_on_the_results": {"warnings": ["Ba₃As₁₄'s bare levels, and so the dipole, are those of its partly filled plane, and may be far from a real surface's. So may the line-up, where the crystals hardly bond.", "The comparison with measurements had no search of the whole zone, and took every spin–orbit shift from r²SCAN, so it doesn't test how the edges of SnS are found here."]}, "run_times": ["structure search with the learned potential PET-MAD and D3 (264 atoms): 440 s on 16 vCPUs (AMD EPYC).", "r²SCAN+rVV10 potentials and edges of a bulk crystal in our DFT code, 2 runs (8 to 34 atoms): 8 to 16 s each on 16 vCPUs (AMD EPYC, Intel Xeon).", "HSE06 band edges of a bulk crystal in our DFT code (34 atoms): 66 s on 60 vCPUs (Intel Xeon).", "HSE06 band edges of a bulk crystal in our DFT code (8 atoms): 20 s on 16 vCPUs (Intel Xeon).", "r²SCAN+rVV10 relaxation of a slab in our DFT code, 3 runs (128 to 264 atoms): 75 to 1,688 s each on 16 vCPUs (AMD EPYC).", "r²SCAN+rVV10 single point of a slab in our DFT code (264 atoms): 277 s on 60 vCPUs (Intel Xeon).", "r²SCAN+rVV10 single point of a slab in our DFT code, 2 runs (128 to 136 atoms): 37 to 266 s each on 16 vCPUs (AMD EPYC, Intel Xeon).", "r²SCAN+rVV10 single point of a slab in our DFT code, with no result as it stopped with an error, 2 runs: 360 to 386 s each on 16 vCPUs (AMD EPYC).", "HSE06 band edges of Ba₃As₁₄, at listed points and over the zone, in our DFT code (34 atoms): 49 s on 16 vCPUs (AMD EPYC).", "HSE06 band edges of SnS, at listed points and over the zone, in our DFT code (8 atoms): 13 s on 16 vCPUs (AMD EPYC)."]}